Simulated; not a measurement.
{"formula": "V8Mo3", "space_group": "C2/m", "property": "Bader charges", "method": {"name": "r²SCAN, with Bader's analysis of the density", "program": "our DFT code", "known_error": "In our tests on over 100 crystals, our DFT code's and VASP's mean charges of an element differed by 0.01 e in the median, and by about 0.3 e at most, in perchlorates, where our DFT code's match a calculation with all the electrons."}, "notes": ["Sites are numbered by element in the order of the structure's list, and are given only where an element's atoms differ by 0.05 e or more.", "A Bader charge is not an oxidation state: in a salt it's usually smaller, and in an alloy it also counts how the atoms share the space.", "Our own script averages the atoms' charges, and gives any maximum of the density on a bond between two like atoms of a non-metal or metalloid to those atoms.", "Electrons between the atoms, as in an electride, count as an atom's unless the density has a maximum there."], "caution": "The crystal's structure or ground state is in some doubt; see the notes after the results.", "values": {"mean_charges_e": {"V": 0.35, "Mo": -0.95}, "charges_of_unlike_sites_e": {"V1": 0.37, "V2": 0.32, "V3": 0.45, "V4": 0.28, "Mo1": -1.0, "Mo2": -0.92}, "mean_basin_volumes_Å3": {"V": 12.0, "Mo": 18.7}}, "structure": {"cell": {"a": 12.384, "b": 4.325, "c": 6.53, "beta": 119.44}, "sites": [["V", "4i", 0.0899, 0, 0.4538], ["V", "4i", 0.1814, 0, 0.9148], ["V", "4i", 0.3643, 0, 0.8181], ["V", "4i", 0.4508, 0, 0.2735], ["Mo", "2a", 0, 0, 0], ["Mo", "4i", 0.2764, 0, 0.3638]], "relaxed_in": "r²SCAN", "starting_structure": "a guess, made by putting other elements into another crystal's structure, and relaxing or resizing it with learned potentials"}, "ground_state": {"method": "r²SCAN", "program": "our DFT code", "energy_above_hull_meV_per_atom": 6, "magnetic_order": "none"}, "notes_on_the_results": {"notes": ["The remaining notes are on the crystal's structure and ground state.", "Learned potentials relaxed some other structures of this formula and put them higher, and DFT didn't calculate them, so one may still be lower."]}, "run_times": {"this_property": ["Our DFT code, r²SCAN single point with Bader charges (11 atoms, 640 k-points): 22 s on 16 vCPUs (AMD EPYC)."]}}